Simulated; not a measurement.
{"series": "The cleavage of diamond-cubic Si on (1 1 1), with As on Si sites", "what_changes": "the coverage", "about": "These values are gathered from the members' own records, and the series may have further members that aren't given here. A pair of members is compared in the methods that have both. The methods disagree on it if two put it in opposite orders, each by more than any stated margin, and it's otherwise too close to tell if one is within that margin. Signs are counted likewise. A percentage is null where the mean size is within the margin. Agreement between methods doesn't show that they're right.", "quantities": [{"quantity": "the change in the relaxed work of separation, in eV for each guest", "methods_and_checks": ["The work of separation is the energy to part the crystal at a cut, per unit area, and so is the sum of the two new faces' energies. The rigid one moves the two sides apart with no atom relaxed, and the traction is its slope with the opening. The relaxed work's change for each guest is the guest's energy on the new face less that in the crystal, which is the segregation energy in Rice and Wang's theory of embrittlement. A negative one weakens the crystal. The number of guests is fixed, as in a fast fracture, and every cell is neutral. r²SCAN relaxed a member in VASP 6.6.1 (a patched build), and any other functional is a single point on its structures, strained to its own lattice but for HSE06 and r²SCAN+rVV10. Values of this sort haven't been checked against measurements."], "members": [{"member": "1.95 per nm²", "note": "The clean slab's relaxation reaches its held middle, whose bonds changed by up to 4.2% and whose forces reach 0.6 eV/Å. So a thicker slab may give a lower work. "}, {"member": "3.9 per nm²", "note": "The clean slab's relaxation reaches its held middle, whose bonds changed by up to 4.3% and whose forces reach 0.6 eV/Å. So a thicker slab may give a lower work. ", "r2SCAN": -1.83, "PBEsol": -1.39, "r2SCAN+rVV10": -1.8, "HSE06": -1.91}, {"member": "7.8 per nm²", "note": "The parted crystal is nearly as low as the guests' form in the crystal, or lower. So that form is probably only metastable, and a crack with the guests on its faces, which wasn't searched, may lie lower.", "r2SCAN": -2.09, "PBEsol": -1.87, "r2SCAN+rVV10": -2.05, "HSE06": -2.18}]}, {"quantity": "the change in the peak of the rigid traction, in per cent", "methods_and_checks": ["The work of separation is the energy to part the crystal at a cut, per unit area, and so is the sum of the two new faces' energies. The rigid one moves the two sides apart with no atom relaxed, and the traction is its slope with the opening. The relaxed work's change for each guest is the guest's energy on the new face less that in the crystal, which is the segregation energy in Rice and Wang's theory of embrittlement. A negative one weakens the crystal. The number of guests is fixed, as in a fast fracture, and every cell is neutral. r²SCAN relaxed a member in VASP 6.6.1 (a patched build), and any other functional is a single point on its structures, strained to its own lattice but for HSE06 and r²SCAN+rVV10. Values of this sort haven't been checked against measurements."], "members": [{"member": "1.95 per nm²", "note": "The clean slab's relaxation reaches its held middle, whose bonds changed by up to 4.2% and whose forces reach 0.6 eV/Å. So a thicker slab may give a lower work. ", "r2SCAN": -14.0, "PBEsol": -11.5, "r2SCAN+rVV10": -13.2}, {"member": "3.9 per nm²", "note": "The clean slab's relaxation reaches its held middle, whose bonds changed by up to 4.3% and whose forces reach 0.6 eV/Å. So a thicker slab may give a lower work. ", "r2SCAN": -30.4, "PBEsol": -26.0, "r2SCAN+rVV10": -28.8}, {"member": "7.8 per nm²", "note": "The parted crystal is nearly as low as the guests' form in the crystal, or lower. So that form is probably only metastable, and a crack with the guests on its faces, which wasn't searched, may lie lower.", "r2SCAN": -66.9, "PBEsol": -59.8, "r2SCAN+rVV10": -63.6}], "agreement": {"margin": 1.0, "all methods": {"on_each_member's_sign": {"agree": 3, "disagree": 0}, "on_each_pair's_order": {"agree": 3, "disagree": 0}}, "PBEsol against r2SCAN": {"on_each_member's_sign": {"agree": 3, "disagree": 0}, "on_each_pair's_order": {"agree": 3, "disagree": 0}, "mean_difference": 4.67, "mean_absolute_difference_as_percent_of_the_mean_size": 12.6, "mean_absolute_difference_in_changes_between_members_as_percent_of_their_mean_size": 8.7}, "r2SCAN+rVV10 against r2SCAN": {"on_each_member's_sign": {"agree": 3, "disagree": 0}, "on_each_pair's_order": {"agree": 3, "disagree": 0}, "mean_difference": 1.9, "mean_absolute_difference_as_percent_of_the_mean_size": 5.1, "mean_absolute_difference_in_changes_between_members_as_percent_of_their_mean_size": 4.7}}}]}